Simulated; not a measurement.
{"series": "Core-level shifts of the host's atoms around a guest on a site of Ga next to an interstitial Li in wurtzite GaN", "what_changes": "the guest and the charge, and with them at times the shape or the kind of site", "about": "These values are gathered from the members' own records, and the series may have further members that aren't given here. A pair of members is compared in the methods that have both. The methods disagree on it if two put it in opposite orders, each by more than any stated margin, and it's otherwise too close to tell if one is within that margin. Signs are counted likewise. A percentage is null where the mean size is within the margin. Agreement between methods doesn't show that they're right.", "quantities": [{"quantity": "the N 1s shift of any N that is bonded to H, or else of the defect's own N, or else of the one whose bonds it changes most, or if our count of bonds finds none, of the one within 5.5 Å that has the largest initial-state shift, against its own site in the perfect crystal (or, if it's on none, the mean of the sites), in eV", "methods_and_checks": ["Each is a ΔSCF shift in VASP, with a whole core hole, on r²SCAN's structure in a cell of 156 sites, and is positive for a higher binding energy. A small v is a vacancy. This method missed its lab check: r²SCAN's shifts of hosts' atoms were a mean 56% off those measured for the same bonds at surfaces, at interfaces and in films, mostly too large at charged defects and too small at neutral ones, and its shifts of guests were 89% off. That of Si–H in silicon had the wrong sign, and no metal's line was checked."], "members": [{"member": "Al_Ga–Li_i(+1)", "note": "The N is on or near a site of its own, 1.9 Å from the nearest part of the defect, and has 1 Al at 1.92 Å, 1 Li at 1.97 Å and 3 Ga at 2.00 to 2.02 Å.", "r²SCAN": 0.52, "HSE06": 0.54, "PBEsol": 0.49}, {"member": "B_Ga–Li_i(+1)", "note": "The N is on or near a site of its own, 1.7 Å from the nearest part of the defect, and has 1 B at 1.68 Å, 3 Ga at 2.01 to 2.05 Å and 1 Li at 2.29 Å.", "r²SCAN": 0.69, "HSE06": 0.71, "PBEsol": 0.68}, {"member": "Be_Ga–Li_i(0)", "note": "The N is on or near a site of its own, 1.7 Å from the nearest part of the defect, and has 1 Be at 1.70 Å and 3 Ga at 1.94 to 1.95 Å. Another N's initial-state shift in r²SCAN is the other way, +0.18 eV against this one's -0.46.", "r²SCAN": -0.34, "HSE06": -0.35, "PBEsol": -0.33}, {"member": "Ca_Ga–Li_i(0)", "note": "The N is on or near a site of its own, 1.9 Å from the nearest part of the defect, and has 1 Li at 1.85 Å, 3 Ga at 1.93 to 1.94 Å and 1 Ca at 2.23 Å.", "r²SCAN": -0.62, "HSE06": -0.62, "PBEsol": -0.61}, {"member": "Cd_Ga–Li_i(0)", "note": "The N is on or near a site of its own, 1.9 Å from the nearest part of the defect, and has 3 Ga at 1.93 to 1.95 Å, 1 Li at 1.95 Å and 1 Cd at 2.25 Å. Another N's initial-state shift in r²SCAN is the other way, +0.28 eV against this one's -0.31.", "r²SCAN": -0.36, "HSE06": -0.35, "PBEsol": -0.34}, {"member": "In_Ga–Li_i(+1)", "note": "The N is on or near a site of its own, 1.9 Å from the nearest part of the defect, and has 1 Li at 1.89 Å, 3 Ga at 1.97 to 1.99 Å and 1 In at 2.12 Å.", "r²SCAN": 0.4, "HSE06": 0.43, "PBEsol": 0.39}, {"member": "Li_Ga–Li_i(-1)", "note": "The N is on or near a site of its own, 1.9 Å from the nearest part of the defect, and has 3 Ga at 1.90 to 1.92 Å and 2 Li at 1.90 to 2.23 Å.", "r²SCAN": -1.06, "HSE06": -1.09, "PBEsol": -1.04}, {"member": "Mg_Ga–Li_i(0)", "note": "The N is on or near a site of its own, 1.9 Å from the nearest part of the defect, and has 1 Li at 1.94 Å, 3 Ga at 1.94 to 1.95 Å and 1 Mg at 2.11 Å. Another N's initial-state shift in r²SCAN is the other way, +0.22 eV against this one's -0.41.", "r²SCAN": -0.33, "HSE06": -0.33, "PBEsol": -0.34}, {"member": "Sc_Ga–Li_i(+1)", "note": "The N is on or near a site of its own, 1.9 Å from the nearest part of the defect, and has 1 Li at 1.90 Å, 3 Ga at 1.98 to 2.00 Å and 1 Sc at 2.08 Å.", "r²SCAN": 0.19, "HSE06": 0.22, "PBEsol": 0.17}, {"member": "Zn_Ga–Li_i(0)", "note": "The N is on or near a site of its own, 1.9 Å from the nearest part of the defect, and has 1 Li at 1.93 Å, 3 Ga at 1.93 to 1.95 Å and 1 Zn at 2.11 Å. Another N's initial-state shift in r²SCAN is the other way, +0.22 eV against this one's -0.23.", "r²SCAN": -0.26, "HSE06": -0.27, "PBEsol": -0.24}], "agreement": {"margin": 0.1, "all methods": {"on_each_member's_sign": {"agree": 10, "disagree": 0}, "on_each_pair's_order": {"agree": 38, "disagree": 0, "too_close_to_tell": 7}}, "HSE06 against r²SCAN": {"on_each_member's_sign": {"agree": 10, "disagree": 0}, "on_each_pair's_order": {"agree": 39, "disagree": 0, "too_close_to_tell": 6}, "mean_difference": 0.006, "mean_absolute_difference_as_percent_of_the_mean_size": 3.4, "mean_absolute_difference_in_changes_between_members_as_percent_of_their_mean_size": 3.6}, "PBEsol against r²SCAN": {"on_each_member's_sign": {"agree": 10, "disagree": 0}, "on_each_pair's_order": {"agree": 38, "disagree": 0, "too_close_to_tell": 7}, "mean_difference": 0.0, "mean_absolute_difference_as_percent_of_the_mean_size": 3.4, "mean_absolute_difference_in_changes_between_members_as_percent_of_their_mean_size": 3.3}}}]}